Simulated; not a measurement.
{"subject": "a clean grain boundary", "material": "Si (diamond)", "boundary": "Σ59 (7-13)[11-2] symmetric tilt boundary", "method": "Plane-wave PAW DFT in our DFT code, at 0 K, without vibrations or spin–orbit coupling. The cell is a periodic bicrystal of 92 atoms, with two equivalent boundaries about 16 Å apart. r²SCAN relaxed its atoms (to 0.01 eV/Å, from a shaken start in place of the program's test for saddles) and its third vector, with the other two held at r²SCAN's bulk lattice. The boundary's energy is the bicrystal's excess over the perfect crystal, on the same k-points in the plane. The work of separation is the energy to part one boundary into two faces in the same repeat, so it has no plastic work and no larger reconstruction. The faces are as the cut leaves them, and may keep part of the boundary. r²SCAN relaxed the faces on a coarser mesh, and their energy is on the bicrystal's. The values in HSE06 and PBEsol are single points on r²SCAN's structures, scaled evenly to each method's own bulk volume. The bicrystal's mesh has 8 k-points (5 in HSE06), a Gaussian smearing of 0.01 eV is extrapolated to none, and the smooth cutoff's middle is 450 eV in r²SCAN, 300 eV in HSE06 and 450 eV in PBEsol. The search for lower electronic states was on for these energies.", "search": "Potentials only proposed the structures. 1,520 trials, many with annealing, varied the grains' slide and the boundary's number of atoms, in repeats of up to 2 coincidence cells. Most ran on Tersoff's and Kumagai's potentials for silicon, scaled to this lattice, and the learned potential PET-MAD ranked the best. The first two searches, which were independent, ended on the same energy. r²SCAN relaxed 4 candidates, and this is the lowest that ended soundly, or the simplest within 0.003 J/m² plus 0.7% of it. The cut is the weakest that the potential found among 54 flat and wavy ones, with the two weakest compared in r²SCAN.", "lab_check": "Our energies of semiconductors' boundaries have no lab check, as we found no usable measurement in Si or Ge.", "our_tests": "These are of samples from all our crystals. Of 62 boundaries searched again, about three times as long and from other seeds, 4 fell by 3 to 5% in energy and no other by over 1%. In 30, grains 1.7 times as thick changed the energy by 1.3% on average (at most 6.5%), and the excess volume by 0.03 Å (10% of its mean). Relaxing 13 again, with no symmetry and the program's own tolerances and test for saddles, left 12 within 0.5%, while one grain of the other transformed. On six, VASP's r²SCAN was within 3% of our DFT code's in the work of separation, and in the energy within 4%, or 0.003 J/m² for a twin of 0.02.", "doubts": ["Its work of separation is an upper bound, as a larger repeat or a further search may find a weaker cut."], "geometry": {"relation": "The upper grain is the lower one turned by 180° about the boundary's normal.", "disorientation_deg": 46.0, "lower_grain's_directions": {"x": "[11-2]", "y": "[-1 17 8]"}, "r²SCAN_lattice_constants_A": [5.444, 5.444, 5.444], "in_series": ["symmetric tilt about [11-2], at 85.1° (the tilt angle, which is 0° on (1-10))"]}, "boundary_energy_J_m2": {"r²SCAN": 0.772, "HSE06": 0.76, "PBEsol": 0.654}, "work_of_separation_J_m2": {"r²SCAN": 2.56, "HSE06": 2.59, "PBEsol": 2.48}, "agreement": "The methods agree on the sign of the boundary's energy, and span 15% of r²SCAN's value. The methods agree on the sign of the work of separation, and span 4% of r²SCAN's value.", "r²SCAN_plain_faces": {"about": "r²SCAN relaxed the perfect crystal's slab, 14 Å thick or more and in its smallest repeat, at the flat cut on this plane that the potential found weakest. Where the grains' planes differ, it's the mean of their two slabs. The work to those faces is the work of that cleaving less the boundary's energy.", "work_of_cleaving_the_perfect_crystal_J_m2": 3.25, "work_of_separation_to_those_faces_J_m2": 2.47}, "r²SCAN_form": {"about": "A bond joins atoms within 2.95 Å. An atom is disturbed if its nearest shells, of twelve or more atoms, lie, as a root mean square, over a tenth of the shortest bond from their places in either grain. A hole's radius is the distance from its middle to the nearest nucleus. Counts are for one boundary.", "excess_volume_A3_per_A2": 0.05, "repeat_in_coincidence_cells": 1, "repeat's_area_A2": 56.9, "the_boundary's_plane_is": "no mirror or glide plane", "disturbed_atoms_per_nm2": 35.1, "net_bonds_missing_per_nm2": 0.0, "bonds_cut_in_separation_per_nm2": 12.3, "shortest_distances_A": {"bicrystal": {"Si–Si": 2.27}, "bulk": {"Si–Si": 2.36}}, "roomiest_hole's_radius_A": {"bicrystal": 2.69, "bulk": 2.36}}, "r²SCAN_sites": {"about": "The 12 most disturbed of the boundary's unlike sites, and then the bulk's.", "columns": ["element", "height_over_the_boundary_A", "in_each_repeat", "bonds", "shortest_bond_A", "mean_bond_A", "voronoi_volume_A3"], "rows": [["Si", -0.12, 1, 4, 2.27, 2.32, 19.1], ["Si", -0.06, 1, 4, 2.38, 2.44, 22.8], ["Si", 0.65, 1, 4, 2.31, 2.35, 20.2], ["Si", 1.29, 1, 4, 2.29, 2.36, 20.7], ["Si", -0.44, 1, 4, 2.29, 2.35, 20.0], ["Si", -1.09, 1, 4, 2.32, 2.36, 20.7], ["Si", -0.93, 1, 4, 2.35, 2.38, 21.2], ["Si", 1.04, 1, 4, 2.31, 2.35, 20.3], ["Si", 1.81, 1, 4, 2.34, 2.36, 21.4], ["Si", -1.93, 1, 4, 2.27, 2.31, 19.2], ["Si", 1.83, 1, 4, 2.31, 2.36, 20.4], ["Si", -1.92, 1, 4, 2.29, 2.34, 19.7], ["Si", "bulk", null, 4, 2.36, 2.36, 20.2]]}, "band_edges_eV": {"about": "The bicrystal's levels are of its sampled k-points alone, which can miss their extremes by tenths of an eV, and a level within about 0.05 eV of an edge can't be told from it. The grains' edges are the perfect crystal's, aligned by the potentials at the atoms in their middles, and where the grains differ, the edge nearer to midgap is taken, and their offset alone narrows the cell's gap. A level beyond its edge, or a gap wider than the crystal's, comes from that sampling or the thin grains, and means only that no level was found in the gap there.", "r²SCAN": {"gap": 0.99, "the_perfect_crystal's_gap": 0.8, "highest_filled_level_over_the_valence_edge": -0.01, "lowest_empty_level_over_the_conduction_edge": 0.19}, "HSE06": {"gap": 1.33, "the_perfect_crystal's_gap": 1.14, "highest_filled_level_over_the_valence_edge": 0.0, "lowest_empty_level_over_the_conduction_edge": 0.19}, "PBEsol": {"gap": 0.71, "the_perfect_crystal's_gap": 0.5, "highest_filled_level_over_the_valence_edge": -0.01, "lowest_empty_level_over_the_conduction_edge": 0.2}}, "r²SCAN_other_forms": [{"repeat_in_coincidence_cells": 2, "boundary_energy_J_m2": 0.773, "excess_volume_A3_per_A2": 0.18}, {"repeat_in_coincidence_cells": 1, "boundary_energy_J_m2": 0.782, "excess_volume_A3_per_A2": -0.07}], "r²SCAN_structure": {"about": "The relaxed bicrystal, in Cartesian Å. One boundary lies at z = 16.35, and the other at about 0.", "cell": [[6.668, 0.0, 0.0], [1.111, 8.536, 0.0], [0.0, 0.0, 32.701]], "atoms": ["Si 4.29 5.51 0.65", "Si 6.52 6.05 1.04", "Si 1.94 0.83 1.29", "Si 4.21 1.11 1.81", "Si 1.00 4.21 1.83", "Si 3.15 4.83 2.54", "Si 6.41 7.78 2.69", "Si 1.93 8.49 3.17", "Si 4.33 2.94 3.31", "Si 6.54 3.51 3.81", "Si 3.10 6.61 4.06", "Si 5.34 7.09 4.64", "Si 0.93 1.65 4.78", "Si 3.17 2.20 5.26", "Si 6.49 5.22 5.45", "Si 2.02 5.84 6.01", "Si 4.27 0.34 6.18", "Si 6.49 0.91 6.72", "Si 3.14 3.94 6.88", "Si 5.37 4.49 7.40", "Si 2.04 7.56 7.60", "Si 4.26 8.17 8.12", "Si 6.48 2.63 8.32", "Si 2.03 3.22 8.86", "Si 5.38 6.28 8.95", "Si 0.93 6.83 9.54", "Si 3.14 1.34 9.75", "Si 5.37 1.89 10.25", "Si 2.02 4.96 10.49", "Si 4.26 5.56 10.87", "Si 6.49 0.01 11.15", "Si 2.03 0.63 11.73", "Si 5.39 3.71 11.74", "Si 0.89 4.24 12.49", "Si 4.25 7.22 12.52", "Si 6.47 7.79 13.06", "Si 2.06 2.37 13.37", "Si 4.33 3.04 13.66", "Si 0.85 5.96 14.16", "Si 5.40 1.14 14.42", "Si 3.13 6.40 14.43", "Si 0.86 1.51 15.26", "Si 4.30 4.62 15.42", "Si 3.19 8.15 15.91", "Si 4.07 0.85 16.23", "Si 6.30 5.70 16.29", "Si 3.49 3.03 17.00", "Si 1.26 2.49 17.39", "Si 5.84 7.71 17.64", "Si 3.57 7.42 18.16", "Si 6.78 4.33 18.18", "Si 4.63 3.71 18.89", "Si 1.37 0.76 19.04", "Si 5.85 0.04 19.52", "Si 3.45 5.60 19.66", "Si 1.24 5.03 20.16", "Si 4.68 1.93 20.41", "Si 2.44 1.44 20.99", "Si 6.85 6.89 21.13", "Si 4.61 6.33 21.61", "Si 1.29 3.32 21.80", "Si 5.76 2.69 22.36", "Si 3.51 8.20 22.53", "Si 1.29 7.63 23.07", "Si 4.64 4.59 23.23", "Si 2.41 4.04 23.75", "Si 5.74 0.97 23.95", "Si 3.52 0.37 24.47", "Si 1.30 5.91 24.67", "Si 5.75 5.31 25.21", "Si 2.39 2.26 25.30", "Si 6.85 1.71 25.89", "Si 4.64 7.20 26.10", "Si 2.41 6.64 26.60", "Si 5.76 3.58 26.84", "Si 3.52 2.97 27.22", "Si 1.29 8.53 27.50", "Si 5.75 7.91 28.08", "Si 2.39 4.83 28.09", "Si 6.89 4.30 28.84", "Si 3.53 1.31 28.87", "Si 1.31 0.75 29.41", "Si 5.72 6.17 29.72", "Si 3.45 5.49 30.01", "Si 6.93 2.58 30.51", "Si 2.38 7.40 30.77", "Si 4.65 2.13 30.78", "Si 6.92 7.03 31.61", "Si 3.48 3.91 31.77", "Si 4.59 0.39 32.26", "Si 3.71 7.68 32.58", "Si 1.48 2.83 32.64"]}, "notes_on_the_results": {"doubts": ["In r²SCAN, HSE06 and PBEsol the cleaved cell is spin-polarised."]}, "run_times": ["search for the boundary's low forms, on Tersoff's potential for silicon (in LAMMPS) and the learned potential PET-MAD: 750 s on 16 vCPUs (AMD EPYC).", "search for the boundary's low forms, on Kumagai's potential for silicon (in LAMMPS) and the learned potential PET-MAD: 901 s on 16 vCPUs (AMD EPYC).", "r²SCAN relaxation of the bulk, in our DFT code (2 atoms): 4 s on 16 vCPUs (AMD EPYC).", "r²SCAN relaxation of one form of the boundary, with single points of it and of the perfect crystal, in our DFT code, 4 runs (88 to 176 atoms): 83 to 118 s each on 16 vCPUs (AMD EPYC, Intel Xeon Platinum 8259CL, Intel Xeon Platinum 8488C).", "r²SCAN single points of the bicrystal and the perfect crystal, in our DFT code, 2 runs (88 to 92 atoms): 103 to 134 s each on 16 vCPUs (AMD EPYC, AMD EPYC 9755).", "search for the weakest cut, on the learned potential PET-MAD (92 atoms): 135 s on 16 vCPUs (AMD EPYC).", "r²SCAN relaxation and single point of the cleaved cell, in our DFT code, 3 runs (40 to 92 atoms): 403 to 1,203 s each on 16 vCPUs (AMD EPYC, Intel Xeon 6975P-C, Intel Xeon Platinum 8488C).", "HSE06 relaxation of the bulk, in our DFT code (2 atoms): 17 s on 16 vCPUs (AMD EPYC).", "HSE06 single points of the bicrystal and the perfect crystal, in our DFT code (92 atoms): 22 s on one H100.", "HSE06 single point of the cleaved cell, in our DFT code (92 atoms): 31 s on one H100.", "PBEsol relaxation of the bulk, in our DFT code (2 atoms): 4 s on 16 vCPUs (AMD EPYC).", "PBEsol single points of the bicrystal and the perfect crystal, in our DFT code (92 atoms): 112 s on 16 vCPUs (AMD EPYC 9755).", "PBEsol single point of the cleaved cell, in our DFT code (92 atoms): 498 s on 16 vCPUs (Intel Xeon 6975P-C).", "r²SCAN single points of the bicrystal and the perfect crystal, in our DFT code (176 atoms): 110 s on 32 vCPUs (AMD EPYC 9755).", "search for the perfect crystal's weakest flat cut, on the learned potential PET-MAD (40 atoms): 37 s on 8 vCPUs (AMD EPYC)."]}